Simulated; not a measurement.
{"formula": "CeHPo", "space_group": "P-6m2", "property": "band gap", "method": {"name": "HSE06, without phonons or spin–orbit coupling", "program": "our DFT code", "known_error": "We have no test on such magnets, and in our tests on 44 magnetic insulators of 3d metals HSE06 missed the measured gap by 0.7 eV on average."}, "notes": ["Whether the gap is direct is judged in the zone of the magnetic cell, which is 4 times as large as the crystal's primitive cell and folds its bands.", "Spin–orbit coupling, which is left out, splits a partly filled f shell, and may change this gap markedly.", "The remaining notes are on the crystal's structure and ground state.", "Nearly all the compounds of Po from which the hull is built are copies of like elements' compounds, so a missing competing phase is likelier than usual.", "r²SCAN leaves the 4f electron of trivalent Ce at the Fermi level, which can make an insulator a metal. A partly filled 4f shell has several states in r²SCAN, and a calculation can end in one that is up to 0.1 eV per atom above the lowest.", "r²SCAN can choose the wrong magnetic order, or give one to a crystal that really has none."], "caution": "The crystal's structure or ground state is in some doubt; see the notes after the results.", "structure": {"cell": {"a": 4.235, "c": 4.529}, "sites": [["Ce", "1a", 0, 0, 0], ["H", "1c", "1/3", "2/3", 0], ["Po", "1f", "2/3", "1/3", 0.5]], "relaxed_in": "r²SCAN", "starting_structure": "a guess, made by putting other elements into another crystal's structure, with its cell estimated from like compounds, by learned potentials and a fit to DFT's volumes"}, "values": {"band_gap_eV": 2.18, "gap_type": "indirect", "least_direct_gap_eV": 2.34, "band_gap_with_spin_orbit_eV": null}, "ground_state": {"method": "r²SCAN", "program": "our DFT code", "energy_above_hull_meV_per_atom": 0, "band_gap_eV": 0.71, "band_gap_with_spin_orbit_eV": 0.63, "magnetic_order": "antiferromagnetic", "kind_of_order_is_decided_in_this_method": false}, "repeats": [{"of": "relaxation and ground state", "report": ["Where the record gives no value, any figure that this repeat has for it isn't a value either.", "VASP relaxed CeHPo again in r²SCAN, from our DFT code's structure but with its own starting spins, with VASP's own PAW files and energies of the elements. Our DFT code's values are in brackets.", "It has space group P-6m2, with a = 4.237 Å (4.235 Å), c = 4.527 Å (4.529 Å).", "Formation energy: −1.204 eV per atom (−1.194).", "Volume: 23.46 Å³ per atom (23.45).", "Gap in r²SCAN: 0.71 eV (0.71).", "Net moment: 0.00 μB per formula unit (0.00).", "Largest site moment: 0.95 μB (0.95).", "Magnetism: undecided, since the states that were compared may fill their orbitals differently. The results here are for the one that ends lowest, which is antiferromagnetic, with no net moment. Spins are opposed in 2/3 of the Ce–Ce pairs at 4.24 Å and in all at 4.53 Å. The moments within atomic spheres, whose radii are about 0.4 of each atom's shortest bond and so grow with it, are Ce ±0.95 μB.", "This is the lowest state found from seven collinear starts. On the structure relaxed from parallel spins, rougher runs with fewer k-points give the states these energies in meV per Ce, by the share of Ce–Ce pairs that are opposed: this order (2/3 at 4.23 Å, all at 4.53 Å and 1/3 at 7.33 Å), −147; 2/3 at 4.23 Å, none at 4.53 Å and 1/3 at 7.33 Å, −19.9; 2/3 at 4.23 Å, all at 4.53 Å and 2/3 at 7.33 Å, −16.3; 2/3 at 4.23 Å, none at 4.53 Å and 2/3 at 7.33 Å, −15.9; parallel, 0. With each relaxed and with the full k-points, this state lies 148 meV per Ce below parallel spins. The list leaves out further states, from +0.6 up. In the list, the state at −15.9 is a metal.", "In our runs on such 4f spins, the parallel order and the best opposed one mostly lie within a few meV, so a difference this large probably comes from another filling of the 4f orbitals. It isn't counted as a coupling of the spins, and the order is in doubt.", "This order strains the crystal by up to 0.2%, which is averaged out in the structure above.", "The gap in HSE06 hasn't been repeated, since VASP can't start from the orbitals that the ground state's state needed."], "run_times": {"this_calculation": ["The learned potential PET-OMat, finite-difference Hessian to precondition DFT's relaxation, 5 runs: from 8 s to 14 s (both of those: 3 atoms) on 4 vCPUs (AMD EPYC), summing to 50 s."]}}], "notes_on_the_results": {"notes": ["HSE06 with spin–orbit coupling isn't set up here for magnets. The change that the coupling makes in r²SCAN would leave a gap of 2.09 eV, but what it does to this partly filled shell there needn't hold in HSE06.", "The remaining notes are on the crystal's structure and ground state.", "Four compounds that might be among its lowest competing phases went uncalculated, so the energy above the hull may be too low.", "The magnetic order is undecided, since the states that were compared may fill their orbitals differently."]}, "run_times": {"this_property": ["Our DFT code, HSE06 single point with band energies, with its SCF unconverged, 2 runs (12 atoms, 45 k-points, bands at 8 k-points, spin-polarised): 91 s to 2.7 min each on 16 vCPUs (Intel Xeon).", "Our DFT code, PBEsol+U single point, 2 runs (12 atoms, 8 k-points, spin-polarised): 28 to 29 s each on 4 vCPUs (Intel Xeon).", "Our DFT code, PBEsol+U search for the lowest filling of the orbitals (12 atoms, 8 k-points, spin-polarised, light settings): 72 s on 4 vCPUs (Intel Xeon).", "Our DFT code, HSE06 single point with band energies (12 atoms, 45 k-points, bands at 8 k-points, spin-polarised): 12 min on 16 vCPUs (Intel Xeon).", "Together these used 4.4 vCPU-hours."]}}